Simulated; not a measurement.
{"subject": "a clean grain boundary", "material": "RuAl (CsCl type)", "boundary": "Σ3 (11-1)/(-1-15)[1-10] asymmetric tilt boundary", "method": "Plane-wave PAW DFT in our DFT code, at 0 K, without vibrations or spin–orbit coupling. The cell is a periodic bicrystal of 88 atoms, with two equivalent boundaries about 13 Å apart. r²SCAN relaxed its atoms (to 0.01 eV/Å, from a shaken start in place of the program's test for saddles) and its third vector, with the other two held at r²SCAN's bulk lattice. The boundary's energy is the bicrystal's excess over the perfect crystal, on the same k-points in the plane. The work of separation is the energy to part one boundary into two faces in the same repeat, so it has no plastic work and no larger reconstruction. The faces are as the cut leaves them, and may keep part of the boundary. r²SCAN relaxed the faces on a coarser mesh, and their energy is on the bicrystal's. The values in PBEsol and RPBE are single points on r²SCAN's structures, scaled evenly to each method's own bulk volume. The bicrystal's mesh has 72 k-points, a Gaussian smearing of 0.15 eV is extrapolated to none, and the smooth cutoff's middle is 450 eV in r²SCAN, 450 eV in PBEsol and 450 eV in RPBE. The search for lower electronic states was on for these energies.", "search": "Potentials only proposed the structures. 1,293 trials, many with annealing, varied the grains' slide and the boundary's number of atoms, in repeats of up to 2 coincidence cells, at the crystal's own composition. Most ran on the learned potential NEP89, and the learned potential PET-MAD ranked the best. The first two searches, which were independent, ended on the same energy. r²SCAN relaxed 5 candidates, and this is the lowest that ended soundly, or the simplest within 0.003 J/m² plus 0.7% of it. The cut is the weakest that the potential found among 82 flat and wavy ones, with the two weakest compared in r²SCAN.", "lab_check": "Our energies of conducting compounds' boundaries have no lab check, as we found no usable measurement.", "our_tests": "These are of samples from all our crystals. Of 62 boundaries searched again, about three times as long and from other seeds, 4 fell by 3 to 5% in energy and no other by over 1%. In 30, grains 1.7 times as thick changed the energy by 1.3% on average (at most 6.5%), and the excess volume by 0.03 Å (10% of its mean). Relaxing 13 again, with no symmetry and the program's own tolerances and test for saddles, left 12 within 0.5%, while one grain of the other transformed. On six, VASP's r²SCAN was within 3% of our DFT code's in the work of separation, and in the energy within 4%, or 0.003 J/m² for a twin of 0.02.", "doubts": ["Its work of separation is an upper bound, as a larger repeat or a further search may find a weaker cut."], "geometry": {"disorientation_deg": 60.0, "lower_grain's_directions": {"x": "[1-10]", "y": "[-1-1-2]"}, "r²SCAN_lattice_constants_A": [2.983, 2.983, 2.983], "in_series": ["the misorientation of the (111) twin, on other planes through [1-10], at 70.5° (the plane's inclination to (111))"]}, "boundary_energy_J_m2": {"r²SCAN": 1.034, "PBEsol": 1.014, "RPBE": 0.916}, "work_of_separation_J_m2": {"r²SCAN": 4.33, "PBEsol": 4.64, "RPBE": 3.76}, "agreement": "The methods agree on the sign of the boundary's energy, and span 11% of r²SCAN's value. The methods agree on the sign of the work of separation, and span 20% of r²SCAN's value.", "r²SCAN_form": {"about": "A bond joins unlike atoms within 3.23 Å, so any between like atoms go uncounted. An atom is disturbed if its nearest shells, of twelve or more atoms, lie, as a root mean square, over a tenth of the shortest bond from their places in either grain. A hole's radius is the distance from its middle to the nearest nucleus. Counts are for one boundary.", "excess_volume_A3_per_A2": 0.23, "repeat_in_coincidence_cells": 1, "repeat's_area_A2": 46.2, "the_boundary's_plane_is": "no mirror or glide plane", "disturbed_atoms_per_nm2": 34.6, "net_bonds_missing_per_nm2": 13.0, "bonds_cut_in_separation_per_nm2": 32.4, "shortest_distances_A": {"bicrystal": {"Al–Al": 2.7, "Al–Ru": 2.47, "Ru–Ru": 2.31}, "bulk": {"Al–Al": 2.98, "Al–Ru": 2.58, "Ru–Ru": 2.98}}, "roomiest_hole's_radius_A": {"bicrystal": 2.06, "bulk": 1.67}}, "r²SCAN_sites": {"about": "The 12 most disturbed of the boundary's unlike sites, and then the bulk's.", "columns": ["element", "height_over_the_boundary_A", "in_each_repeat", "bonds", "shortest_bond_A", "mean_bond_A", "voronoi_volume_A3", "bader_charge_e"], "rows": [["Al", -0.09, 1, 8, 2.54, 2.63, 13.9, 2.06], ["Ru", 0.76, 1, 8, 2.55, 2.65, 14.1, -2.14], ["Ru", -0.93, 1, 8, 2.57, 2.69, 14.1, -1.84], ["Ru", -0.22, 1, 6, 2.53, 2.69, 13.6, -1.2], ["Al", -0.26, 1, 6, 2.51, 2.54, 14.9, 1.96], ["Ru", -1.06, 1, 7, 2.54, 2.62, 13.5, -1.82], ["Al", 1.7, 1, 7, 2.55, 2.64, 15.2, 1.97], ["Al", -1.95, 1, 9, 2.56, 2.65, 14.1, 2.05], ["Al", -2.0, 1, 7, 2.52, 2.59, 13.7, 1.96], ["Ru", -1.04, 1, 7, 2.53, 2.59, 13.5, -1.85], ["Al", 2.38, 1, 7, 2.53, 2.58, 13.6, 2.0], ["Al", 0.7, 1, 7, 2.47, 2.6, 13.5, 1.97], ["Ru", "bulk", null, 8, 2.58, 2.58, 13.3, -2.12], ["Al", "bulk", null, 8, 2.58, 2.58, 13.3, 2.12]]}, "r²SCAN_other_forms": [{"repeat_in_coincidence_cells": 2, "boundary_energy_J_m2": 1.027, "excess_volume_A3_per_A2": 0.17}, {"repeat_in_coincidence_cells": 1, "boundary_energy_J_m2": 1.062, "excess_volume_A3_per_A2": 0.21}], "r²SCAN_structure": {"about": "The relaxed bicrystal, in Cartesian Å. One boundary lies at z = 12.86, and the other at about -1.", "cell": [[4.219, 0.0, 0.0], [-2.109, 10.96, 0.0], [0.0, 1.194, 25.716]], "atoms": ["Al 1.05 9.16 0.60", "Al 3.16 5.42 0.62", "Al 1.05 1.83 0.65", "Ru 3.16 3.04 1.36", "Ru 1.05 6.72 1.43", "Ru -1.05 10.36 1.45", "Al 3.16 0.63 2.28", "Al 1.05 4.25 2.34", "Al -1.05 7.92 2.36", "Ru 1.05 9.15 3.16", "Ru 3.16 5.48 3.17", "Ru 1.05 1.81 3.18", "Al 3.16 3.05 3.99", "Al 1.05 6.70 4.02", "Al -1.05 10.34 4.07", "Ru 3.16 0.62 4.88", "Ru 1.05 4.26 4.90", "Ru -1.05 7.91 4.92", "Al 1.05 9.14 5.75", "Al 3.16 5.48 5.76", "Al 1.05 1.82 5.76", "Ru 3.16 3.05 6.59", "Ru 1.05 6.70 6.61", "Ru -1.05 10.34 6.63", "Al 3.16 0.62 7.44", "Al 1.05 4.26 7.49", "Al -1.05 7.91 7.52", "Ru 1.05 9.15 8.33", "Ru 3.16 5.48 8.34", "Ru 1.05 1.81 8.35", "Al 3.16 3.04 9.15", "Al 1.05 6.71 9.18", "Al -1.05 10.33 9.23", "Ru 3.16 0.60 10.06", "Ru 1.05 4.24 10.09", "Ru -1.05 7.92 10.15", "Al 1.05 9.13 10.86", "Al 3.16 5.54 10.89", "Al 1.05 1.80 10.91", "Ru 3.16 3.12 11.80", "Ru 1.05 6.69 11.82", "Ru -1.05 10.39 11.93", "Al 1.05 4.28 12.60", "Ru 3.16 0.96 12.64", "Al -1.05 7.84 12.77", "Al 1.05 9.57 13.56", "Ru 3.16 5.30 13.62", "Al 1.05 0.77 14.13", "Ru 1.05 7.21 14.30", "Al 3.16 2.87 14.56", "Ru -1.05 9.27 14.87", "Al 1.05 4.85 15.24", "Ru 1.05 11.38 15.42", "Al -1.05 6.87 15.77", "Ru 1.05 2.43 16.04", "Al 1.05 8.93 16.34", "Ru 3.16 4.44 16.57", "Al -1.05 10.93 16.88", "Ru 1.05 6.49 17.19", "Al 3.16 2.02 17.48", "Ru -1.05 8.51 17.75", "Al 1.05 4.05 18.04", "Ru 1.05 10.55 18.33", "Al 3.16 6.08 18.61", "Ru 1.05 1.60 18.90", "Al 1.05 8.11 19.18", "Ru 3.16 3.65 19.48", "Al -1.05 10.14 19.75", "Ru 1.05 5.67 20.04", "Al 3.16 1.23 20.35", "Ru -1.05 7.72 20.66", "Al 1.05 3.23 20.89", "Ru 1.05 9.73 21.19", "Al 3.16 5.28 21.46", "Ru -1.05 11.74 21.81", "Al 1.05 7.31 21.99", "Ru 3.16 2.89 22.36", "Al -1.05 9.28 22.67", "Ru 1.05 4.95 22.93", "Al 1.05 11.38 23.10", "Ru -1.05 6.86 23.61", "Al 1.05 2.59 23.67", "Al 3.16 4.32 24.46", "Ru -1.05 11.19 24.59", "Al 1.05 7.87 24.63", "Ru 3.16 1.76 25.30", "Ru 1.05 5.46 25.41", "Ru -1.05 9.04 25.43"]}, "notes_on_the_results": {"doubts": ["In r²SCAN and RPBE the cleaved cell is spin-polarised."]}, "run_times": ["search for the boundary's low forms, on the learned potential NEP89 (in LAMMPS) and the learned potential PET-MAD, 2 runs: 949 to 1,002 s each on 16 vCPUs (AMD EPYC).", "r²SCAN relaxation of the bulk, in our DFT code (2 atoms): 21 s on 16 vCPUs (AMD EPYC).", "r²SCAN relaxation of one form of the boundary, with single points of it and of the perfect crystal, in our DFT code, 3 runs (88 to 92 atoms): 169 to 214 s each on 16 vCPUs (AMD EPYC).", "r²SCAN relaxation of one form of the boundary, with single points of it and of the perfect crystal, in our DFT code, 2 runs (188 to 200 atoms): 315 to 418 s each on 32 vCPUs (AMD EPYC).", "r²SCAN single points of the bicrystal and the perfect crystal, in our DFT code, 2 runs (88 atoms): 835 to 1,029 s each on 16 vCPUs (AMD EPYC).", "search for the weakest cut, on the learned potential PET-MAD (88 atoms): 59 s on 16 vCPUs (AMD EPYC).", "r²SCAN relaxation and single point of the cleaved cell, in our DFT code, 2 runs (88 atoms): 2,079 to 3,296 s each on 32 vCPUs (AMD EPYC).", "PBEsol relaxation of the bulk, in our DFT code (2 atoms): 11 s on 16 vCPUs (AMD EPYC).", "PBEsol single points of the bicrystal and the perfect crystal, in our DFT code (88 atoms): 595 s on 16 vCPUs (Intel Xeon).", "PBEsol single point of the cleaved cell, in our DFT code (88 atoms): 346 s on 32 vCPUs (AMD EPYC).", "RPBE relaxation of the bulk, in our DFT code (2 atoms): 16 s on 16 vCPUs (AMD EPYC).", "RPBE single points of the bicrystal and the perfect crystal, in our DFT code (88 atoms): 397 s on 16 vCPUs (Intel Xeon).", "RPBE single point of the cleaved cell, in our DFT code (88 atoms): 590 s on 32 vCPUs (AMD EPYC).", "r²SCAN single points of the bicrystal and the perfect crystal, in our DFT code (200 atoms): 4,338 s on 32 vCPUs (AMD EPYC)."]}